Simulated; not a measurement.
{"series": "Local modes of C_Ge–S_Ge in germanium, by charge", "what_changes": "the charge", "about": "These values are gathered from the members' own records, and the series may have further members that aren't given here. A pair of members is compared in the methods that have both. The methods disagree on it if two put it in opposite orders, each by more than any stated margin, and it's otherwise too close to tell if one is within that margin. Signs are counted likewise. A percentage is null where the mean size is within the margin. Agreement between methods doesn't show that they're right.", "quantities": [{"quantity": "the harmonic wavenumber of the highest local vibrational mode of the defect's light atoms and their neighbours, in cm⁻¹", "methods_and_checks": ["Plane-wave PAW DFT in VASP, by finite displacements, in cells of 64 to 224 sites. Each method relaxes the defect itself, on one fixed lattice. A mode counts as local only outside the host's phonon bands, so a defect with none may still vibrate faster than one whose mode lies in a gap between them. Another method's value is for the mode that is highest in r²SCAN, though it may not be that method's own highest. It's r²SCAN's value times their ratio, which may be from a smaller cell or fewer k-points. A small v is a vacancy. For modes of heavier atoms, r²SCAN passed a check against 45 measured lines in semiconductors, with none in an oxide. It found no mode for one. Its harmonic values of the rest were 2.0% off on average and 9% at worst, and its changes between defects in one host were 8% off, with the right sign in 269 of the 270 that were over 3%. HSE06 was about 2% off, and PBEsol and RPBE 3 to 4% too low."], "members": [{"member": "0", "note": "In r²SCAN it lies 129% above the host's phonon bands. The light atom with the largest share is C (93%), which is nearest to Ge at 1.95 Å and Ge at 1.95 Å.", "r²SCAN": 680.0, "HSE06": 704.0, "PBEsol": 664.0, "RPBE": 672.0}, {"member": "+1", "note": "In r²SCAN it lies 109% above the host's phonon bands. The light atom with the largest share is C (93%), which is nearest to Ge at 2.00 Å and Ge at 2.00 Å.", "r²SCAN": 621.0, "HSE06": 632.0, "PBEsol": 644.0, "RPBE": 638.0}], "agreement": {"margin": 10.0, "all methods": {"on_each_member's_sign": {"agree": 2, "disagree": 0}, "on_each_pair's_order": {"agree": 1, "disagree": 0}}, "HSE06 against r²SCAN": {"on_each_member's_sign": {"agree": 2, "disagree": 0}, "on_each_pair's_order": {"agree": 1, "disagree": 0}, "mean_difference": 17.5, "mean_absolute_difference_as_percent_of_the_mean_size": 2.7, "mean_absolute_difference_in_changes_between_members_as_percent_of_their_mean_size": 22.0}, "PBEsol against r²SCAN": {"on_each_member's_sign": {"agree": 2, "disagree": 0}, "on_each_pair's_order": {"agree": 1, "disagree": 0}, "mean_difference": 3.5, "mean_absolute_difference_as_percent_of_the_mean_size": 3.0, "mean_absolute_difference_in_changes_between_members_as_percent_of_their_mean_size": 66.1}, "RPBE against r²SCAN": {"on_each_member's_sign": {"agree": 2, "disagree": 0}, "on_each_pair's_order": {"agree": 1, "disagree": 0}, "mean_difference": 4.5, "mean_absolute_difference_as_percent_of_the_mean_size": 1.9, "mean_absolute_difference_in_changes_between_members_as_percent_of_their_mean_size": 42.4}}}]}